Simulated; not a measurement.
{"reaction": "WH2Cp2 + SiHCl3 → WH(SiCl3)Cp2 + H2", "what": "Silylation in the gas: the SiCl3 of SiHCl3 takes the place of H on W, and that leaves with its H.", "abbreviations": {"Cp": "cyclopentadienyl, C5H5"}, "about": "One reaction of two uncharged molecules in the gas. The first is a precursor for atomic layer or chemical vapour deposition, a fragment of one or the product of its earlier exchanges, and the other a co-reactant, etchant, by-product or radical that it may meet. Such reactions run where doses overlap, and are only analogues of those on a surface. The reaction was listed by rule, so the same pair may react faster in another way, and its molecules may never have been made. Each is taken as a monomer, though some, such as BH3 and many of Al's, dimerise. Formulas show which atoms are joined, and no multiple bonds.", "method": {"program": "PySCF 2.15.1, in Gaussian basis sets with density fitting. Elements beyond Kr have scalar-relativistic core potentials, and lighter ones no relativity.", "search": "The learned potential OrbMol-v2 searched each molecule's shapes, conformers and spins. It sought the path from random guesses with the bonds half made, and by drawing the free molecules together, and followed each saddle down on both sides. Isomers of one complex are taken to interconvert freely.", "structures": "The lowest few forms of each molecule and the lowest path's saddles were relaxed in ωB97X-D3(BJ), in def2-TZVP with def2-SVP on C and H. So were that path's intermediates, and the reactants' complex and the deepest one where the potential binds them by over 34 kJ/mol, in one whole spin. That functional also gave the harmonic vibrations (by finite differences), the dipoles, the Mayer bond orders and the Hirshfeld charges, whose free atoms are spherical, spin-restricted Hartree–Fock ones.", "energies": "Single points on those structures in def2-TZVPD, with no counterpoise correction. ωB97M-V is the main method, and each molecule has the spin that is lowest in it. Open shells are unrestricted, and so is a singlet saddle, pair's complex or molecule with a partly filled d shell, where ωB97X-D3(BJ) finds that lower. Those states were tested for stability only in that functional, from which the others start. The d⁰ molecules of Cr, Ru and Os were tested too, unless a doubt says otherwise, but are taken as open shells only where all four functionals prefer that by 8 kJ/mol or more, since exact exchange favours it. Other singlet molecules are restricted and untested. r²SCAN has no exact exchange, and usually puts barriers too low. Spin–orbit coupling is left out, but for the levels of free O, OH and halogen atoms, which are from separate first-order PBE0 runs in our DFT code.", "thermal_terms": "Ideal gases at 1 bar, of rigid rotors with unscaled harmonic vibrations, each in one conformer. The entropy of modes under about 100 cm⁻¹ is damped by Grimme's formula. All the methods share these terms.", "rates": "Transition-state theory from the free reactants over each saddle, with Eckart's tunnelling. That is in series with their meeting, as hard spheres 5 Å across, and with the products' parting, by detailed balance with such a meeting (or for a single product, with its falling apart at kT/h). They're forward rates, in the limit of high pressure, with any complex in a steady state. An error of 10 kJ/mol changes one eightfold at 300 °C. The shared entropies' error can be tenfold too, and isn't in the spread."}, "known_errors": ["Against measurements on small molecules, ωB97M-V missed three of our five marks. Its reaction enthalpies are off by 7 kJ/mol on average (8%) in 27 cases with no transition metal, which passed, and by 20 (24%) in 14 with one, which missed. Its 16 rates of abstraction are off threefold on average, which passed. Its 12 other rates are off twentyfold, and their changes between like cases by 106%, which missed. The worst are its only two of transition metals: Ti(NMe2)4 with NH3 is ten million times too slow, for no known reason, and Fe(CO)4 with H2, which changes spin, 20,000 times too fast. Its 20 activation energies are off by 7 kJ/mol (42%), which missed. In that order CCSD(T), which lacks that Ti case, is off by 6%, 16%, elevenfold, eightfold and 21%. Four more cases have no calculated rate. Nearly all the rates are of silanes and germanes, and none is of Mo, W, Ru, Rh or Ir, nor of an exchange between centres, a silylation, an addition to an oxo or a transfer of O.", "In 47 random cases with a rate, most of them small, a separate search from other random starts gave one over ten times higher in 1 (2%), by 300,000 times, and over ten times lower in 2.", "DFT refines only the potential's lowest saddle for a stage, unless that fails. "], "molecules": {"WH2Cp2": {"spin": "singlet", "reacting_bonds": ["W–H 1.70 Å, order 0.90"], "charges_e": ["W +0.17"], "dipole_D": 1.55, "symmetry_number": 2}, "SiHCl3": {"spin": "singlet", "reacting_bonds": ["H–Si 1.47 Å, order 0.94"], "dipole_D": 0.83, "symmetry_number": 3}, "WH(SiCl3)Cp2": {"spin": "singlet", "reacting_bonds": ["W–Si 2.47 Å, order 0.98"], "charges_e": ["W +0.15"], "dipole_D": 7.06, "symmetry_number": 1}, "H2": {"spin": "singlet", "reacting_bonds": ["H–H 0.76 Å, order 1.00"], "dipole_D": 0.0, "symmetry_number": 2}}, "reaction_enthalpy_at_298_K_kJ_mol": {"ωB97M-V": -73.4, "PW6B95-D3(BJ)": -79.7, "PBE0-D3(BJ)": -74.0, "r²SCAN-D4": -61.5, "range": "18.2 kJ/mol, 25% of their mean size", "signs": "agree"}, "of_which_zero_point_kJ_mol": -12.7, "reaction_entropy_at_298_K_J_mol_K": -54.5, "ωB97M-V_reaction_free_energy_at_1_bar_kJ_mol": {"100 °C": -52.5, "200 °C": -46.7, "300 °C": -41.2, "400 °C": -35.9}, "paths": [{"whole_spin": "singlet", "tries": 232, "path": "The lowest found. A lower one may exist.", "stages": [{"saddle_between": "the reactants' complex and the products' complex, by descents in DFT", "imaginary_mode_cm-1": "493i", "enthalpy_over_the_free_reactants_at_298_K_kJ_mol": {"ωB97M-V": 155.4, "PW6B95-D3(BJ)": 140.9, "PBE0-D3(BJ)": 144.3, "r²SCAN-D4": 149.4, "range": "14.5 kJ/mol, 10% of their mean size", "signs": "agree"}, "of_which_zero_point_kJ_mol": -7.1, "entropy_at_298_K_J_mol_K": -164.7, "parting": ["W–H 2.38 Å, order 0.11", "H–Si 2.61 Å, order 0.04"], "forming": ["W–Si 2.46 Å, order 1.00", "H–H 0.77 Å, order 0.84"], "other_bonds_between_the_two": ["H–Si 1.96 Å, order 0.22"], "charge_on_the_first_reactants_atoms_e": 0.23, "structure_Å": "W 0.00 0.00 0.00; C 1.27 1.32 -1.46; H 1.57 2.35 -1.24; C 0.09 0.92 -2.16; H -0.66 1.60 -2.58; C 0.10 -0.49 -2.29; H -0.68 -1.09 -2.76; C 1.27 -0.98 -1.65; H 1.59 -2.02 -1.60; C 2.01 0.14 -1.18; H 2.96 0.10 -0.66; C 2.05 -1.00 1.70; H 3.12 -0.77 1.73; C 0.99 -0.05 2.06; H 1.15 0.83 2.68; C -0.26 -0.78 1.99; H -1.21 -0.57 2.49; C 0.04 -1.96 1.21; H -0.68 -2.76 1.02; C 1.49 -2.14 1.22; H 2.01 -3.00 0.78; H -0.36 2.01 1.22; H -1.46 -0.85 -0.30; Cl -3.24 0.24 -2.12; Si -2.23 0.94 -0.45; H -0.97 1.81 1.66; Cl -2.31 3.01 -0.76; Cl -3.55 0.68 1.12"}]}], "rates": {"°C": [100, 200, 300, 400], "log10_rate_constant_cm3_per_molecule_and_s": {"ωB97M-V": [-36.8, -32.0, -28.8, -26.6], "PW6B95-D3(BJ)": [-34.7, -30.4, -27.5, -25.5], "PBE0-D3(BJ)": [-35.2, -30.8, -27.8, -25.7], "r²SCAN-D4": [-35.9, -31.3, -28.3, -26.1], "range": [2.1, 1.6, 1.3, 1.1]}, "ωB97M-V_log10_chance_per_collision": [-27.1, -22.4, -19.3, -17.1], "ωB97M-V_limited_at_300_°C_by": "a saddle", "ωB97M-V_tunnelling_factor_at_the_highest_saddle": [1.2, 1.1, 1.1, 1.0]}, "run_times": ["search over shapes, conformers and spins, with the learned potential OrbMol-v2, 3 runs (2 to 23 atoms): 12 to 240 s each on 4 vCPUs (AMD EPYC, Intel Xeon).", "ωB97X-D3(BJ) relaxations and vibrations, and single points in four functionals, in PySCF, 2 runs (5 to 23 atoms): 83 to 2,770 s each on 8 vCPUs (Intel Xeon).", "search over shapes, conformers and spins, with the learned potential OrbMol-v2 (26 atoms): 207 s on 16 vCPUs (AMD EPYC).", "ωB97X-D3(BJ) relaxations and vibrations, and single points in four functionals, in PySCF (26 atoms): 8,986 s on 16 vCPUs (AMD EPYC).", "ωB97X-D3(BJ) relaxations and vibrations, and single points in four functionals, in PySCF (2 atoms): 8 s on 4 vCPUs (AMD EPYC).", "search for a reaction's path, with the learned potential OrbMol-v2, 2 runs (28 atoms): 2,737 to 2,978 s each on 16 vCPUs (AMD EPYC).", "ωB97X-D3(BJ) saddle search and vibrations, and single points in four functionals, in PySCF (28 atoms): 11,996 s on 16 vCPUs (AMD EPYC)."]}